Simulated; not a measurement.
{"material": "R-3m GaGeTe(0001) on P-42₁m BaSe₃(100)", "family": "junctions of semiconductors and insulators", "design": {"substrate": "BaSe3", "film": "GaGeTe", "fit": 1}, "method": "One abrupt interface between two stoichiometric slabs in vacuum, at 0 K, with the film strained to the substrate. Each crystal was relaxed beforehand in r²SCAN+rVV10 in VASP. The learned potential PET-MAD ranked its faces and endings, and with D3 chose the arrangement, and but for a ferromagnet set the film's thinning and inner displacements and each slab's far face, which DFT holds as they are. r²SCAN+rVV10 in our DFT code (PAW, 480 eV, dipole correction) relaxed up to 6 Å on each side of the interface, and the same atoms of each slab alone, for up to three pairs of endings. The values are those of the pair with the highest work of separation less what its two cuts cost in the potential. Band edges are those of the unstrained bulk crystals in HSE06, plus any spin–orbit shift from r²SCAN in VASP, lined up by the atoms' potentials in each slab's middle, and followed to the interface along any field there.", "check_against_measurements": {"summary": "The valence offsets were compared with published measurements on 103 pairs, whatever face was measured, and the conduction offsets on 40, many of them derived from measured gaps. They were 0.91 and 0.93 eV off (root mean square). Half of the valence offsets were within 0.38 eV, but 19 missed by over 1 eV, and the worst by 3.9 eV. Sorted afterwards, those with a face that is said to be made neutral by a partly filled plane, or with a warning of a field, did no better than predicting no change, and those with a gap of over 6 eV were about 1.2 eV off. The work and the dipole are unchecked. About a fifth of the library was added after this comparison: most of its magnets, ordered alloys and semimetals, every crystal of over 24 atoms, and those with Pr, Nd or a noble gas.", "properties": {"valence offset": {"bar": "missed, with a mean error in a change of 0.92 eV, against a bar of 0.35 and 1.76 for predicting no change", "least_change_taken_as_resolved": "0.95 eV"}, "conduction offset": {"bar": "missed, with a mean error in a change of 0.70 eV, against a bar of 0.35 and 1.42 for predicting no change", "least_change_taken_as_resolved": "0.95 eV"}}}, "known_limit": "Our DFT code often warns that a k-mesh, which is shifted off Γ, lacks the crystal's symmetry. For 107 bulk crystals with that warning, the HSE06 gaps were within 0.1 eV of VASP's. Its effect on the slabs is untested.", "warnings": ["Spin–orbit coupling may close or invert GaGeTe's gap, which these edges don't allow for, so they may be out by a few tenths of an eV.", "Nothing tests whether the two crystals would react, or whether this interface could be grown. Other faces, endings or oxygen contents can give very different values."], "substrate": {"formula": "BaSe3", "space_group": "P-42_1m", "lattice_lengths_A": [7.308, 7.308, 4.229], "face": "(100)", "cells_in_the_ending": 1, "outer_planes_before_relaxing": "Se, BaSe at 1.4 Å, Se at 2.8 Å", "hse06_gap_eV": 1.86, "spin_orbit_coupling_included": true, "bare_ionisation_energy_eV": 5.93, "bare_electron_affinity_eV": 4.07}, "film": {"formula": "GaGeTe", "space_group": "R-3m", "lattice_lengths_A": [4.054, 4.054, 35.182], "face": "(0001)", "cells_in_the_ending": 1, "outer_planes_before_relaxing": "Te, Ga at 1.3 Å", "hse06_gap_eV": 0.8, "spin_orbit_coupling_included": true, "bare_ionisation_energy_eV": 4.76, "bare_electron_affinity_eV": 3.96}, "fit": "2 cells of GaGeTe(0001) on 1 of BaSe₃(100), with [1-210] along [001], in 30.9 Å² and 52 atoms; the film is strained by +4.3% and +4.1% in the plane and −2.3% along its normal", "values": {"valence_offset_eV": 0.95, "conduction_offset_eV": -0.1, "work_of_separation_J_per_m2": 0.31, "shortest_distance_across_A": 3.29, "interface_dipole_eV": -0.21, "alignment": "between types I and II, as the two conduction edges are nearly level"}, "standard_errors": {}, "definitions": {"valence_offset_eV": "The film's valence edge less the substrate's.", "conduction_offset_eV": "The film's conduction edge less the substrate's.", "work_of_separation_J_per_m2": "The energy to part the interface into two relaxed slabs, with the film still strained.", "shortest_distance_across_A": "The shortest distance between an atom of the substrate and one of the film.", "interface_dipole_eV": "How far joining raises the film's levels against the substrate's, from where a common vacuum level puts them."}, "search": ["the learned potential PET-MAD, with D3's dispersion, relaxed 32 placings, and has a work of separation of 0.30 J/m² for this one", "BaSe₃ ends, before relaxing and in one cell of its face, in Se, BaSe at 1.4 Å, Se at 2.8 Å", "GaGeTe ends, before relaxing and in one cell of its face, in Te, Ga at 1.3 Å"], "other_endings": [], "bonding": "shortest distance across 3.29 Å (Te–Se, the film's atom first); contacts within 1.17 times their covalent radii and 0.7 Å of both atoms' shortest: none", "structure": {"cell_A": [[4.229, 0.0, 0.0], [0.0, 7.308, 0.0], [0.0, 0.0, 60.48]], "symbols": "Se Ba Se Se Se Ba Se Se Se Ba Se Se Se Ba Se Se Se Ba Se Se Se Ba Se Se Se Ba Se Se Te Ga Ge Ge Ga Te Te Ga Ge Ge Ga Te Te Ga Ge Ge Ga Te Te Ga Ge Ge Ga Te", "substrate_atoms": 28, "positions_from_the_learned_potential_A": [[2.11, 2.01, 6.89], [0.02, 0.09, 8.59], [0.78, 3.45, 8.18], [2.08, 4.96, 9.58], [2.17, 1.46, 10.67], [0.02, 3.71, 11.98], [3.5, 0.04, 12.06], [2.17, 5.91, 13.41], [2.06, 2.26, 14.27], [0.0, 0.0, 15.66], [0.72, 3.65, 15.66], [2.06, 5.05, 17.06], [2.17, 1.4, 17.92], [0.0, 3.65, 19.32], [3.5, 0.0, 19.32], [2.17, 5.91, 20.71], [2.06, 2.26, 21.57], [0.0, 0.0, 22.97], [0.72, 3.65, 22.97], [2.06, 5.05, 24.37], [2.17, 1.4, 25.23], [0.01, 3.6, 26.64], [3.49, 7.28, 26.59], [2.17, 5.86, 27.99], [2.06, 2.28, 28.98], [0.02, 7.23, 30.1], [0.73, 3.77, 30.32], [2.12, 5.21, 31.63], [3.73, 1.55, 53.59], [1.61, 0.34, 52.42], [1.61, 0.33, 49.99], [3.73, 6.42, 49.25], [3.73, 6.43, 46.82], [1.61, 5.21, 45.64], [3.72, 6.43, 42.13], [1.61, 5.21, 40.95], [1.61, 5.2, 38.51], [1.61, 0.33, 37.8], [1.61, 0.39, 35.38], [3.72, 6.47, 34.21], [1.61, 5.21, 53.59], [3.73, 3.99, 52.42], [3.73, 3.99, 49.99], [1.61, 2.77, 49.25], [1.61, 2.77, 46.82], [3.73, 1.56, 45.64], [1.61, 2.77, 42.13], [3.73, 1.55, 40.95], [3.73, 1.55, 38.51], [3.73, 3.99, 37.75], [3.73, 3.97, 35.3], [1.62, 2.75, 34.12]], "relaxed_positions_A": [[2.11, 2.01, 6.89], [0.02, 0.09, 8.59], [0.78, 3.45, 8.18], [2.08, 4.96, 9.58], [2.17, 1.46, 10.67], [0.02, 3.71, 11.98], [3.5, 0.04, 12.06], [2.17, 5.91, 13.41], [2.06, 2.26, 14.27], [0.0, 0.0, 15.66], [0.72, 3.65, 15.66], [2.06, 5.05, 17.06], [2.17, 1.4, 17.92], [0.0, 3.65, 19.32], [3.5, 0.0, 19.32], [2.17, 5.91, 20.71], [2.06, 2.26, 21.57], [0.0, 0.0, 22.97], [0.72, 3.65, 22.97], [2.06, 5.05, 24.37], [2.17, 1.4, 25.23], [0.01, 3.6, 26.64], [3.49, 7.28, 26.59], [2.17, 5.86, 27.99], [2.06, 2.28, 28.98], [0.02, 7.23, 30.1], [0.73, 3.77, 30.32], [2.12, 5.21, 31.63], [3.73, 1.55, 53.59], [1.61, 0.34, 52.42], [1.61, 0.33, 49.99], [3.73, 6.42, 49.25], [3.73, 6.43, 46.82], [1.61, 5.21, 45.64], [3.72, 6.43, 42.13], [1.61, 5.21, 40.95], [1.61, 5.2, 38.51], [1.61, 0.33, 37.8], [1.61, 0.39, 35.38], [3.72, 6.47, 34.21], [1.61, 5.21, 53.59], [3.73, 3.99, 52.42], [3.73, 3.99, 49.99], [1.61, 2.77, 49.25], [1.61, 2.77, 46.82], [3.73, 1.56, 45.64], [1.61, 2.77, 42.13], [3.73, 1.55, 40.95], [3.73, 1.55, 38.51], [3.73, 3.99, 37.75], [3.73, 3.97, 35.3], [1.62, 2.75, 34.12]], "largest_force_eV_per_A": 0.071}, "run_times": ["structure search with the learned potential PET-MAD and D3 (52 atoms): 74 s on 16 vCPUs (Intel Xeon).", "r²SCAN+rVV10 potentials and edges of a bulk crystal in our DFT code, 2 runs (6 to 8 atoms): 5 to 6 s each on 16 vCPUs (AMD EPYC).", "HSE06 band edges of a bulk crystal in our DFT code, 2 runs (6 to 8 atoms): 15 to 23 s each on 16 vCPUs (AMD EPYC).", "r²SCAN+rVV10 relaxation of a slab in our DFT code, 3 runs (24 to 52 atoms): 15 to 96 s each on 16 vCPUs (AMD EPYC, Intel Xeon).", "r²SCAN+rVV10 single point of a slab in our DFT code, 3 runs (24 to 52 atoms): 25 to 80 s each on 16 vCPUs (AMD EPYC)."]}